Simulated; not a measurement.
{"step": "RuH(PF3)* → Ru(PF3)* + H*", "face": "CsCl-type RuSi(110)", "method": "r²SCAN+rVV10 single points in two plane-wave PAW programs, our DFT code and VASP 6.6.1 (at 600 eV, mostly on its GW or hard potentials, with real-space projectors and from a rough start in RPBE), on a saddle and the minima on its two sides, as rev-vdW-DF2 made them from a learned potential's path. They share the slab of 64 atoms, the k-mesh and the smearing. Both values are without spin, so that they can be compared. rev-vdW-DF2 found no moment at the saddle, though r²SCAN may have a lower, magnetic state. The minima needn't be the lowest states of the reactants and products, and a star marks what is adsorbed. This tests the programs, and says nothing of the functional's own error.", "bonded": {"before": "Ru to 2 Ru and 2 Si; H to 1 Ru", "top": "Ru to 2 Ru and 2 Si; H to 1 Ru", "after": "Ru to 2 Ru and 2 Si; H to 1 Ru"}, "top_above_the_minimum_before_it_eV": {"our DFT code": 0.692, "VASP": 0.69, "difference": "0.002 eV, 0.3% of their mean size"}, "top_above_the_minimum_after_it_eV": {"our DFT code": 0.112, "VASP": 0.111, "difference": "0.001 eV, 0.9% of their mean size"}, "run_times": ["r²SCAN+rVV10 single point on a slab in our DFT code, with a search for lower electronic states, 3 runs (70 atoms): 89 to 161 s each on 16 vCPUs (AMD EPYC)."]}